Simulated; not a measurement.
{"series": "O replaced by 2 X (1.5 per nm², or 2/3 for each (1×1) cell of the unreconstructed face), on bare monoclinic HfO₂(-111)", "what_changes": "the halogen X", "about": "These values are gathered from the members' own records, and the series may have further members that aren't given here. A pair of members is compared in the methods that have both. The methods disagree on it if two put it in opposite orders, each by more than any stated margin, and it's otherwise too close to tell if one is within that margin. Signs are counted likewise. A percentage is null where the mean size is within the margin. Agreement between methods doesn't show that they're right.", "quantities": [{"quantity": "the mean energy of O(surface) + 2 HX(g) → 2 X(surface) + H₂O(g), in eV", "methods_and_checks": ["r²SCAN+rVV10, on the lowest structures that a search on learned potentials and DFT's relaxations found. A mean or a change counts from the starting surface. RPBE, rev-vdW-DF2 and HSE06 are single points on the r²SCAN+rVV10 structures and lattice, and of those only rev-vdW-DF2 has dispersion. The cell keeps the untreated lattice, so a modified layer can be strained. Energies have no zero-point, thermal or spin–orbit terms, and none is a barrier. These values haven't been checked against measurements."], "members": [{"member": "F", "note": "The added atoms lie on the surface, and break none of its back bonds.", "r²SCAN+rVV10": -2.63, "RPBE": -1.87, "rev-vdW-DF2": -2.31, "HSE06": -2.27}, {"member": "Cl", "note": "The added atoms lie on the surface, and break none of its back bonds.", "r²SCAN+rVV10": -2.33, "RPBE": -1.24, "rev-vdW-DF2": -2.0, "HSE06": -1.94}, {"member": "Br", "note": "The added atoms lie on the surface, and break none of its back bonds.", "r²SCAN+rVV10": -2.38, "RPBE": -1.19, "rev-vdW-DF2": -2.0, "HSE06": -1.95}], "agreement": {"margin": 0.03, "all methods": {"on_each_member's_sign": {"agree": 3, "disagree": 0}, "on_each_pair's_order": {"agree": 2, "disagree": 1}}, "RPBE against r²SCAN+rVV10": {"on_each_member's_sign": {"agree": 3, "disagree": 0}, "on_each_pair's_order": {"agree": 2, "disagree": 1}, "mean_difference": 1.01, "mean_absolute_difference_as_percent_of_the_mean_size": 41.4, "mean_absolute_difference_in_changes_between_members_as_percent_of_their_mean_size": 143.3}, "rev-vdW-DF2 against r²SCAN+rVV10": {"on_each_member's_sign": {"agree": 3, "disagree": 0}, "on_each_pair's_order": {"agree": 2, "disagree": 0, "too_close_to_tell": 1}, "mean_difference": 0.343, "mean_absolute_difference_as_percent_of_the_mean_size": 14.0, "mean_absolute_difference_in_changes_between_members_as_percent_of_their_mean_size": 20.0}, "HSE06 against r²SCAN+rVV10": {"on_each_member's_sign": {"agree": 3, "disagree": 0}, "on_each_pair's_order": {"agree": 2, "disagree": 0, "too_close_to_tell": 1}, "mean_difference": 0.393, "mean_absolute_difference_as_percent_of_the_mean_size": 16.1, "mean_absolute_difference_in_changes_between_members_as_percent_of_their_mean_size": 23.3}}}, {"quantity": "the rise of the vacuum level over the slab's inside, in eV", "methods_and_checks": ["r²SCAN+rVV10, on the lowest structures that a search on learned potentials and DFT's relaxations found. A mean or a change counts from the starting surface. RPBE, rev-vdW-DF2 and HSE06 are single points on the r²SCAN+rVV10 structures and lattice, and of those only rev-vdW-DF2 has dispersion. The cell keeps the untreated lattice, so a modified layer can be strained. Energies have no zero-point, thermal or spin–orbit terms, and none is a barrier. These values haven't been checked against measurements."], "members": [{"member": "F", "r²SCAN+rVV10": 0.11, "RPBE": 0.12, "rev-vdW-DF2": 0.11, "HSE06": 0.12}, {"member": "Cl", "r²SCAN+rVV10": 0.6, "RPBE": 0.62, "rev-vdW-DF2": 0.55, "HSE06": 0.61}, {"member": "Br", "r²SCAN+rVV10": 0.69, "RPBE": 0.7, "rev-vdW-DF2": 0.62, "HSE06": 0.71}], "agreement": {"margin": 0.03, "all methods": {"on_each_member's_sign": {"agree": 3, "disagree": 0}, "on_each_pair's_order": {"agree": 3, "disagree": 0}}, "RPBE against r²SCAN+rVV10": {"on_each_member's_sign": {"agree": 3, "disagree": 0}, "on_each_pair's_order": {"agree": 3, "disagree": 0}, "mean_difference": 0.0133, "mean_absolute_difference_as_percent_of_the_mean_size": 2.9, "mean_absolute_difference_in_changes_between_members_as_percent_of_their_mean_size": 1.7}, "rev-vdW-DF2 against r²SCAN+rVV10": {"on_each_member's_sign": {"agree": 3, "disagree": 0}, "on_each_pair's_order": {"agree": 3, "disagree": 0}, "mean_difference": -0.04, "mean_absolute_difference_as_percent_of_the_mean_size": 8.6, "mean_absolute_difference_in_changes_between_members_as_percent_of_their_mean_size": 12.1}, "HSE06 against r²SCAN+rVV10": {"on_each_member's_sign": {"agree": 3, "disagree": 0}, "on_each_pair's_order": {"agree": 3, "disagree": 0}, "mean_difference": 0.0133, "mean_absolute_difference_as_percent_of_the_mean_size": 2.9, "mean_absolute_difference_in_changes_between_members_as_percent_of_their_mean_size": 1.7}}}, {"quantity": "the energy to take off HfX₄(g), in eV", "methods_and_checks": ["r²SCAN+rVV10. Each value is one local removal from the lowest structure that a search found, with ligands from within 5 Å. What stays behind was only relaxed, so a value is an upper bound, and can jump by several eV between members with the atom that was within reach and how well its hole heals. All the methods share those structures, so their agreement doesn't make such a jump a trend in etching. None has been checked against a measurement. RPBE, rev-vdW-DF2 and HSE06 are single points on the r²SCAN+rVV10 structures and lattice, and of those only rev-vdW-DF2 has dispersion. The cell keeps the untreated lattice, so a modified layer can be strained. Energies have no zero-point, thermal or spin–orbit terms, and none is a barrier."], "members": [{"member": "F", "note": "Bonds cut: 6 Hf–O and 6 Hf–F. It had none of its 4 ligands, and took 4 from other atoms.", "r²SCAN+rVV10": 8.4, "RPBE": 4.45, "rev-vdW-DF2": 7.16, "HSE06": 6.85}, {"member": "Cl", "note": "Bonds cut: 6 Hf–O and 8 Hf–Cl. It had none of its 4 ligands, and took 4 from other atoms.", "r²SCAN+rVV10": 8.56, "RPBE": 4.1, "rev-vdW-DF2": 7.37, "HSE06": 6.81}, {"member": "Br", "note": "Bonds cut: 6 Hf–O and 8 Hf–Br. It had none of its 4 ligands, and took 4 from other atoms. With the rest in its lowest known form it would be 8.64 eV in r²SCAN+rVV10.", "r²SCAN+rVV10": 9.25, "RPBE": 4.66, "rev-vdW-DF2": 8.01, "HSE06": 7.45}], "agreement": {"margin": 0.03, "all methods": {"on_each_member's_sign": {"agree": 3, "disagree": 0}, "on_each_pair's_order": {"agree": 2, "disagree": 1}}, "RPBE against r²SCAN+rVV10": {"on_each_member's_sign": {"agree": 3, "disagree": 0}, "on_each_pair's_order": {"agree": 2, "disagree": 1}, "mean_difference": -4.33, "mean_absolute_difference_as_percent_of_the_mean_size": 49.6, "mean_absolute_difference_in_changes_between_members_as_percent_of_their_mean_size": 75.3}, "rev-vdW-DF2 against r²SCAN+rVV10": {"on_each_member's_sign": {"agree": 3, "disagree": 0}, "on_each_pair's_order": {"agree": 3, "disagree": 0}, "mean_difference": -1.22, "mean_absolute_difference_as_percent_of_the_mean_size": 14.0, "mean_absolute_difference_in_changes_between_members_as_percent_of_their_mean_size": 5.9}, "HSE06 against r²SCAN+rVV10": {"on_each_member's_sign": {"agree": 3, "disagree": 0}, "on_each_pair's_order": {"agree": 2, "disagree": 1}, "mean_difference": -1.7, "mean_absolute_difference_as_percent_of_the_mean_size": 19.5, "mean_absolute_difference_in_changes_between_members_as_percent_of_their_mean_size": 29.4}}}]}